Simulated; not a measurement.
{"property": "cleavage with guests", "host": "Rh", "host_structure": "fcc", "plane": "(1 1 1)", "guest": "Pb on Rh sites", "coverage": "4.0 per nm², which is 1 in 4 of the plane's own cells", "series": ["The cleavage of fcc Rh on (1 1 1), with guests on Rh sites, 1 in 4 cells", "The cleavage of fcc Rh on (1 1 1), with Pb on Rh sites"], "definition": "The guests lie in an ordered sheet at the cut. The work of separation is the energy to part the crystal at a cut, per unit area, and so is the sum of the two new faces' energies. The rigid one moves the two sides apart with no atom relaxed, and the traction is its slope with the opening. The relaxed work's change for each guest is the guest's energy on the new face less that in the crystal, which is the segregation energy in Rice and Wang's theory of embrittlement. A negative one weakens the crystal. The number of guests is fixed, as in a fast fracture, and every cell is neutral. The relaxed work takes them from their lowest form in the crystal to their lowest on a face, and the rigid one parts the crystal as it has relaxed around them. The rigid values are those of one cut. The cut one layer further along, or one that leaves the guests on the other half, can be weaker. Other defects of the same atoms in the crystal, such as an interstitial guest beside a vacancy, weren't searched, and may be lower. The z axis is the plane's normal, so a slab's upper face is (1 1 1).", "method": "r²SCAN in VASP 6.6.1 (a patched build), on 28 sites that are 15.4 Å thick, in a cell of 5.37 × 5.37 Å at 60°, with about 12.5 Å of vacuum once they're apart. The learned potential PET-MAD ranked the plane's cuts, of which r²SCAN's lowest was taken, and searched the clean faces for a reconstruction in this cell. It then relaxed the guest from the faces' outermost Rh sites, and from each sort of Rh site in the crystal, in 22 relaxations. r²SCAN relaxed the lowest forms, and every value and structure here is DFT's. In the crystal the plane's lattice and the cell's lean were held, and its height relaxed on the coarser mesh, so the traction at no opening isn't quite zero. The guest was given no moment of its own in its relaxations. In the guest's relaxations, the host's own atoms were given moments only on a face whose clean form has some. Proposed forms in which a layer peels off, or a whole dense plane of a clean face slides onto other sites, were left out, since in a metastable crystal they begin another phase. The slab's middle, with 4 of its atoms, was held as in the crystal. The rest was relaxed on 25 k-points, and the energy is on 75 k-points, with Methfessel–Paxton smearing of 0.16 eV and, where its faces differ, a dipole correction. A relaxation had that only if the slab has a gap and its two vacuum levels differ by over 1 eV. The closed cell has the same points in the plane, and its cut was opened by lengthening its third vector, with fewer points along that as it opens, which can move the curve's tail by up to 3% of the work. All values are from plane waves to 600 eV and the PAW datasets Rh_sv_GW and Pb_d_GW. Stresses were corrected for the basis's Pulay stress. Moments, parallel on each face, were tried on any d elements among the atoms that lose bonds. A magnetic state is given if it's over 4 meV lower, so where moments are just setting in, a traction can be too high by a few per cent of the peak. PBEsol, RPBE and r²SCAN+rVV10 repeated the key energies, and the traction at r²SCAN's peak, as single points on its structures, strained to their own lattices, but for r²SCAN+rVV10, which is on r²SCAN's. The other functionals had the starting moments of r²SCAN's magnetic states, and tried no others. Bader's charges are from critic2. Neighbours are listed out to 3.28 Å, or to 1.22 times the nearest one's distance if that is more, and gaps are those on the k-mesh. There is no spin–orbit coupling, zero-point motion or temperature.", "known_errors": "On the cases calculated so far, the main method missed its check against published measurements, most of them taken from abstracts or at second hand: against solutes' measured enthalpies of segregation to elements' surfaces, the sign was right in 63 of 69. The size was off by 85% (0.33 eV) at the median of 30, and typically 1.7 times the measured one, and the order was right in 87% of the pairs whose measurements differ by over 30%. In a few tests, a finer k-mesh, a thicker slab or single points in a second code, our DFT code, moved a guest's change in the relaxed work by about 0.01 eV, or under 1% of its cell's work. A harder search of 9 random cases moved none by over 0.01 eV. Those forms are included, but a face, or a guest on a site, may have a lower one too. The changes in the rigid work and the traction depend far more on the guest's form, and on how it lies to the cut: with N in AlN, two equally low forms give the first as 0.0 and −1.0 eV. ", "doubts": ["Some of these results are doubtful; see the notes after them."], "change_in_the_relaxed_work_eV_per_guest": {"r2SCAN": -2.27, "PBEsol": -2.33, "RPBE": -2.13, "r2SCAN+rVV10": -2.29}, "agreement_on_that_change": "The methods agree on the sign. They span 0.2 eV, or 9% of their mean size.", "change_in_the_relaxed_work_percent": {"r2SCAN": -32.0, "PBEsol": -30.7, "RPBE": -36.3, "r2SCAN+rVV10": -27.5}, "change_in_the_rigid_work_eV_per_guest": {"r2SCAN": -1.51, "PBEsol": -1.57, "RPBE": -1.39, "r2SCAN+rVV10": -1.55}, "change_in_the_peak_traction_percent": {"r2SCAN": -21.3, "PBEsol": -20.5, "RPBE": -22.2, "r2SCAN+rVV10": -20.0}, "agreement_on_the_traction's_change": "The methods agree on the sign. They span 2.2 percentage points, or 10% of their mean size.", "relaxed_work_of_separation_J_per_m2": {"with_guests": {"r2SCAN": 3.09, "PBEsol": 3.4, "RPBE": 2.33, "r2SCAN+rVV10": 3.86}, "clean": {"r2SCAN": 4.54, "PBEsol": 4.91, "RPBE": 3.65, "r2SCAN+rVV10": 5.32}}, "peak_traction_GPa": {"with_guests": {"r2SCAN": 27.2, "PBEsol": 30.1, "RPBE": 23.2, "r2SCAN+rVV10": 29.7}, "clean": {"r2SCAN": 34.5, "PBEsol": 37.8, "RPBE": 29.8, "r2SCAN+rVV10": 37.1}}, "cut": {"bonds_broken_in_the_cell": "12 Rh–Rh of 2.69 Å", "outermost_atoms": "4 Rh on both faces", "gap_between_its_atomic_planes_ang": 2.19}, "perfect_crystal_r2SCAN": {"space_group": "Fm-3m (225)", "conventional_cell_to_which_the_indices_refer": {"a_ang": 3.8}, "atoms": [{"element": "Rh", "neighbours_ang": "12 Rh at 2.687", "bader_charge_e": 0.0}]}, "guest_in_the_crystal_r2SCAN": {"distance_from_the_cut's_middle_ang": 1.15, "neighbours_ang": "6 Rh at 2.687, 6 Rh at 2.791", "bader_charge_e": 0.66, "expansion_along_the_normal_on_the_coarser_mesh_ang": 0.2, "that_on_the_finer_mesh_estimated_from_its_remaining_stress_ang": 0.17, "starts_on_the_coarser_mesh": [{"start": "one of the search's", "ended": "as the one given"}], "structure": {"cell_ang": [[5.374, 0.0, 0.0], [2.687, 4.654, 0.0], [-2.687, -1.551, 15.554]], "atoms_ang": ["Rh 1.344 0.776 1.125", "Rh 2.685 1.550 3.359", "Rh 4.031 2.327 5.561", "Rh 5.373 3.102 7.766", "Rh 6.718 3.879 9.933", "Rh 8.039 4.641 12.141", "Rh 2.664 3.116 1.191", "Rh 4.031 3.881 3.359", "Rh 5.373 4.655 5.566", "Rh 6.718 5.432 7.766", "Rh 8.059 6.207 9.973", "Rh 9.405 7.008 12.141", "Rh 10.749 7.757 14.443", "Rh 4.031 0.749 1.191", "Rh 5.377 1.550 3.359", "Rh 6.718 2.325 5.566", "Rh 8.063 3.102 7.766", "Rh 9.405 3.876 9.973", "Rh 10.771 4.641 12.141", "Rh 12.092 5.430 14.443", "Rh 5.397 3.116 1.191", "Rh 6.718 3.879 3.399", "Rh 8.063 4.655 5.566", "Rh 9.405 5.430 7.771", "Rh 10.751 6.207 9.973", "Rh 12.092 6.981 12.206", "Rh 13.436 7.757 14.443", "Pb 9.405 5.430 14.443"]}}, "guest_on_a_face_r2SCAN": {"face": "upper", "height_over_the_host's_outermost_atom_ang": 0.82, "neighbours_ang": "6 Rh at 2.808, 3 Rh at 3.324", "bader_charge_e": 0.48, "work_function_eV": {"upper_face": 4.33, "lower_face": 5.15}, "starts_on_the_coarser_mesh": [{"start": "one of the search's", "ended": "as the one given"}], "structure": {"cell_ang": [[5.374, 0.0, 0.0], [2.687, 4.654, 0.0], [0.0, 0.0, 25.7]], "atoms_ang": ["Rh 1.344 0.775 6.296", "Rh 2.688 1.551 8.442", "Rh 4.031 2.327 10.627", "Rh 5.375 3.102 12.832", "Rh 6.718 3.878 15.006", "Rh 8.073 4.660 17.223", "Rh 2.685 3.104 6.302", "Rh 4.031 3.877 8.442", "Rh 5.373 4.655 10.623", "Rh 6.718 5.430 12.832", "Rh 8.061 6.205 15.038", "Rh 9.405 6.968 17.223", "Rh 10.754 7.754 19.354", "Rh 4.031 0.773 6.302", "Rh 5.374 1.551 8.442", "Rh 6.718 2.325 10.623", "Rh 8.062 3.102 12.832", "Rh 9.405 3.878 15.038", "Rh 10.738 4.660 17.223", "Rh 12.093 5.435 19.354", "Rh 5.377 3.104 6.302", "Rh 6.718 3.878 8.447", "Rh 8.063 4.655 10.623", "Rh 9.405 5.430 12.832", "Rh 10.749 6.205 15.038", "Rh 12.093 6.981 17.227", "Rh 13.431 7.754 19.354", "Pb 9.405 5.430 20.169"]}}, "clean_slab_r2SCAN": {"work_function_eV": 5.12, "largest_move_from_the_crystal's_sites_ang": 0.05}, "rigid_opening_with_guests_r2SCAN": {"columns": ["opening_ang", "energy_J_per_m2", "traction_GPa", "largest_moment_muB"], "rows": ["0 | 0.0 | 0.37 | –", "0.25 | 0.356 | 23.4 | –", "0.45 | 0.877 | 27.2 | –", "0.65 | 1.408 | 25.4 | –", "0.9 | 1.987 | 20.8 | –", "1.4 | 2.787 | 11.8 | –", "2.2 | 3.359 | 3.93 | 0.42", "apart | 3.625 | – | 0.41"]}, "rigid_opening_clean_r2SCAN": {"columns": ["opening_ang", "energy_J_per_m2", "traction_GPa"], "rows": ["0 | 0.0 | 0.17", "0.25 | 0.437 | 29.2", "0.45 | 1.093 | 34.5", "0.65 | 1.77 | 32.6", "0.9 | 2.513 | 26.8", "1.4 | 3.545 | 15.1", "2.2 | 4.276 | 4.88", "apart | 4.594 | –"]}, "notes_on_the_results": {"doubts": ["From either of two starts, a single point for PBEsol's value kept under half the moments of the state that it repeats, so it may be another magnetic state's.", "From either of two starts, a single point for RPBE's value kept under half the moments of the state that it repeats, so it may be another magnetic state's.", "r²SCAN gave the host's atoms at the faces moments of up to 0.41 μB, though the crystal isn't a magnet. It tends to overstate metals' magnetism."]}, "run_times": ["r²SCAN relaxation of the crystal, in VASP (1 atoms): 168 s on 16 vCPUs (AMD EPYC).", "a search of cuts and their faces on the learned potential PET-MAD (7 atoms): 60 s on 16 vCPUs (Intel Xeon).", "r²SCAN relaxation of a slab, in VASP (7 atoms): 399 s on 16 vCPUs (AMD EPYC).", "r²SCAN trial of moments, in VASP (7 atoms): 632 s on 16 vCPUs (AMD EPYC).", "r²SCAN relaxation of a slab, from a shake, in VASP (7 atoms): 745 s on 16 vCPUs (AMD EPYC).", "a search of faces in a wider cell on the learned potential PET-MAD (28 atoms): 215 s on 16 vCPUs (AMD EPYC).", "r²SCAN relaxation of a slab, in VASP, 2 runs (28 atoms): 482 to 1,086 s each on 32 vCPUs (AMD EPYC, Intel Xeon).", "r²SCAN trial of moments, in VASP (28 atoms): 1,344 s on 32 vCPUs (AMD EPYC).", "r²SCAN relaxation of a slab, from a shake, in VASP (28 atoms): 6,677 s on 32 vCPUs (AMD EPYC).", "a search of a guest's sites on the learned potential PET-MAD (28 atoms): 207 s on 16 vCPUs (Intel Xeon).", "r²SCAN single point of the closed cell, in VASP, 3 runs (28 atoms): 384 to 708 s each on 32 vCPUs (AMD EPYC, Intel Xeon).", "r²SCAN single point of a slab, in VASP, 4 runs (28 atoms): 1,616 to 3,820 s each on 32 vCPUs (AMD EPYC, Intel Xeon).", "r²SCAN single point of a partly opened cut, in VASP, 12 runs (28 atoms): 842 to 4,977 s each on 32 vCPUs (AMD EPYC, Intel Xeon).", "PBEsol relaxation of the crystal, in VASP (1 atoms): 27 s on 16 vCPUs (AMD EPYC).", "PBEsol single point of the closed cell, in VASP, 2 runs (28 atoms): 501 to 777 s each on 32 vCPUs (AMD EPYC).", "PBEsol single point of a slab, in VASP, 5 runs (28 atoms): 475 to 4,605 s each on 32 vCPUs (AMD EPYC, Intel Xeon).", "PBEsol single point of a partly opened cut, in VASP, 2 runs (28 atoms): 564 to 971 s each on 32 vCPUs (AMD EPYC).", "RPBE relaxation of the crystal, in VASP (1 atoms): 35 s on 16 vCPUs (AMD EPYC).", "RPBE single point of the closed cell, in VASP, 2 runs (28 atoms): 401 to 516 s each on 32 vCPUs (AMD EPYC).", "RPBE single point of a slab, in VASP, 5 runs (28 atoms): 646 to 5,327 s each on 32 vCPUs (AMD EPYC, Intel Xeon).", "RPBE single point of a partly opened cut, in VASP, 2 runs (28 atoms): 758 to 1,710 s each on 32 vCPUs (AMD EPYC).", "r²SCAN+rVV10 single point of the closed cell, in VASP, 2 runs (28 atoms): 573 to 898 s each on 32 vCPUs (AMD EPYC).", "r²SCAN+rVV10 single point of a slab, in VASP, 4 runs (28 atoms): 882 to 8,507 s each on 32 vCPUs (AMD EPYC, Intel Xeon).", "r²SCAN+rVV10 single point of a partly opened cut, in VASP, 2 runs (28 atoms): 1,178 to 1,283 s each on 32 vCPUs (AMD EPYC, Intel Xeon).", "r²SCAN relaxation of the crystal with its guest, in VASP (28 atoms): 1,165 s on 32 vCPUs (Intel Xeon)."]}